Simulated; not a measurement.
{"formula": "Sr2SnSe4", "space_group": "P2_1/c", "property": "Bader charges", "method": {"name": "r²SCAN+rVV10, with Bader's analysis of the density", "program": "our DFT code", "known_error": "In our tests on over 100 crystals, our DFT code's and VASP's mean charges of an element differed by 0.01 e in the median, and by about 0.3 e at most, in perchlorates, where our DFT code's match a calculation with all the electrons."}, "notes": ["Sites are numbered by element in the order of the structure's list, and are given only where an element's atoms differ by 0.05 e or more.", "A Bader charge is not an oxidation state: in a salt it's usually smaller, and in an alloy it also counts how the atoms share the space.", "Our own script averages the atoms' charges, and gives any maximum of the density on a bond between two like atoms of a non-metal or metalloid to those atoms.", "The values leave out spin–orbit coupling.", "The remaining notes are on the crystal's structure and ground state.", "The gap in r²SCAN+rVV10 is typically 20 to 30% too narrow, by our tests."], "structure": {"cell": {"a": 8.065, "b": 9.299, "c": 11.871, "beta": 112.27}, "sites": [["Sr", "4e", 0.045, 0.1614, 0.3484], ["Sr", "4e", 0.4204, 0.1342, 0.1696], ["Sn", "4e", 0.2915, 0.6821, 0.9849], ["Se", "4e", 0.0397, 0.6432, 0.4412], ["Se", "4e", 0.2497, 0.6103, 0.7709], ["Se", "4e", 0.2568, 0.0212, 0.6156], ["Se", "4e", 0.4161, 0.1824, 0.9042]], "relaxed_in": "r²SCAN+rVV10", "starting_structure": "a guess, made by putting other elements into another crystal's structure, and relaxing or resizing it with learned potentials"}, "values": {"mean_charges_e": {"Sr": 1.54, "Sn": 1.21, "Se": -1.07}, "charges_of_unlike_sites_e": {"Se1": -1.01, "Se2": -1.09, "Se3": -1.08, "Se4": -1.11}, "mean_basin_volumes_Å3": {"Sr": 20.2, "Sn": 20.2, "Se": 36.3}}, "ground_state": {"method": "r²SCAN+rVV10", "program": "our DFT code", "energy_above_hull_meV_per_atom": 37, "magnetic_order": "none"}, "notes_on_the_results": {"notes": ["The remaining notes are on the crystal's structure and ground state.", "Another structure of this formula, one built by analogy with a form of Sr₂GeSe₄, in space group Ama2, lies 24 meV per atom below the crystal."]}, "run_times": {"this_property": ["Our DFT code, r²SCAN+rVV10 single point with Bader charges (28 atoms, 48 k-points): 43 s on 16 vCPUs (AMD EPYC)."]}}